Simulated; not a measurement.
{"series": "Paramagnetic pairs with C on a site of Si in 4H-SiC, at the charge +2", "what_changes": "its partner (a small v is a vacancy)", "about": "These values are gathered from the members' own records, and the series may have further members that aren't given here. A pair of members is compared in the methods that have both. The methods disagree on it if two put it in opposite orders, each by more than any stated margin, and it's otherwise too close to tell if one is within that margin. Signs are counted likewise. A percentage is null where the mean size is within the margin. Agreement between methods doesn't show that they're right.", "quantities": [{"quantity": "the principal hyperfine coupling of ¹³C, for the shell and along the axis where it's largest in HSE06, in MHz", "methods_and_checks": ["These are calculated by DFT in VASP, in HSE06, a dielectric-dependent PBE0, r²SCAN and PBEsol, all at HSE06's static structure, with no spin–orbit coupling. Even in the hybrids, a small isotropic part can be off by tens of per cent or more for that reason, as each record's tests on radicals show. Each cell has one k-point. For the same spin density a coupling goes as 1/S. Against measured couplings, HSE06's median error in size was 7% for nuclei other than transition-metal guests' own, which passed our check, and 39% for those, which missed it: d³ and d⁵ ions were too small, and the d⁷ and d⁸ ions of Co, Ni and Cu too large."], "members": [{"member": "Cl_C, S = 1/2", "note": "on the hexagonal site of Si and the quasi-cubic site of C", "HSE06": 225.0, "DD-PBE0": 205.0, "r²SCAN": 287.0, "PBEsol": 157.0}, {"member": "F_C, S = 1/2", "note": "on the hexagonal site of Si and the quasi-cubic site of C", "HSE06": 218.0, "DD-PBE0": 195.0, "r²SCAN": 275.0, "PBEsol": 140.0}], "agreement": {"margin": 1.0, "all methods": {"on_each_member's_sign": {"agree": 2, "disagree": 0}, "on_each_pair's_order": {"agree": 1, "disagree": 0}}, "DD-PBE0 against HSE06": {"on_each_member's_sign": {"agree": 2, "disagree": 0}, "on_each_pair's_order": {"agree": 1, "disagree": 0}, "mean_difference": -21.5, "mean_absolute_difference_as_percent_of_the_mean_size": 9.7, "mean_absolute_difference_in_changes_between_members_as_percent_of_their_mean_size": 42.9}, "r²SCAN against HSE06": {"on_each_member's_sign": {"agree": 2, "disagree": 0}, "on_each_pair's_order": {"agree": 1, "disagree": 0}, "mean_difference": 59.5, "mean_absolute_difference_as_percent_of_the_mean_size": 26.9, "mean_absolute_difference_in_changes_between_members_as_percent_of_their_mean_size": 71.4}, "PBEsol against HSE06": {"on_each_member's_sign": {"agree": 2, "disagree": 0}, "on_each_pair's_order": {"agree": 1, "disagree": 0}, "mean_difference": -73.0, "mean_absolute_difference_as_percent_of_the_mean_size": 33.0, "mean_absolute_difference_in_changes_between_members_as_percent_of_their_mean_size": 142.9}}}, {"quantity": "the principal hyperfine coupling of ²⁹Si, for the shell and along the axis where it's largest in HSE06, in MHz", "methods_and_checks": ["These are calculated by DFT in VASP, in HSE06, a dielectric-dependent PBE0, r²SCAN and PBEsol, all at HSE06's static structure, with no spin–orbit coupling. Even in the hybrids, a small isotropic part can be off by tens of per cent or more for that reason, as each record's tests on radicals show. Each cell has one k-point. For the same spin density a coupling goes as 1/S. Against measured couplings, HSE06's median error in size was 7% for nuclei other than transition-metal guests' own, which passed our check, and 39% for those, which missed it: d³ and d⁵ ions were too small, and the d⁷ and d⁸ ions of Co, Ni and Cu too large."], "members": [{"member": "Cl_C, S = 1/2", "note": "on the hexagonal site of Si and the quasi-cubic site of C", "HSE06": -128.0, "DD-PBE0": -131.0, "r²SCAN": -136.0, "PBEsol": -135.0}, {"member": "F_C, S = 1/2", "note": "on the hexagonal site of Si and the quasi-cubic site of C", "HSE06": -133.0, "DD-PBE0": -135.0, "r²SCAN": -139.0, "PBEsol": -137.0}], "agreement": {"margin": 1.0, "all methods": {"on_each_member's_sign": {"agree": 2, "disagree": 0}, "on_each_pair's_order": {"agree": 1, "disagree": 0}}, "DD-PBE0 against HSE06": {"on_each_member's_sign": {"agree": 2, "disagree": 0}, "on_each_pair's_order": {"agree": 1, "disagree": 0}, "mean_difference": -2.5, "mean_absolute_difference_as_percent_of_the_mean_size": 1.9, "mean_absolute_difference_in_changes_between_members_as_percent_of_their_mean_size": 20.0}, "r²SCAN against HSE06": {"on_each_member's_sign": {"agree": 2, "disagree": 0}, "on_each_pair's_order": {"agree": 1, "disagree": 0}, "mean_difference": -7.0, "mean_absolute_difference_as_percent_of_the_mean_size": 5.4, "mean_absolute_difference_in_changes_between_members_as_percent_of_their_mean_size": 40.0}, "PBEsol against HSE06": {"on_each_member's_sign": {"agree": 2, "disagree": 0}, "on_each_pair's_order": {"agree": 1, "disagree": 0}, "mean_difference": -5.5, "mean_absolute_difference_as_percent_of_the_mean_size": 4.2, "mean_absolute_difference_in_changes_between_members_as_percent_of_their_mean_size": 60.0}}}]}